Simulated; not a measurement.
{"material": "R-3m PtTe(0001) on C2/c Ta₂O₅(110)", "family": "metals on semiconductors and insulators", "design": {"substrate": "Ta2O5", "film": "PtTe", "fit": 1}, "method": "One abrupt interface between two stoichiometric slabs in vacuum, at 0 K, with the film strained to the substrate. Indices are on the axes of each space group's standard setting. Each crystal was relaxed beforehand in r²SCAN+rVV10 in VASP. The learned potential PET-MAD ranked its faces and endings, and with D3 chose the arrangement, and but for magnetic metals and some other magnets set the film's thinning and inner displacements and each slab's far face, which DFT holds as they are. r²SCAN+rVV10 in our DFT code (PAW, 480 eV, dipole correction) relaxed up to 6 Å on each side of the interface, and the same atoms of each slab alone, for up to three pairs of endings. The values are those of the pair with the highest work of separation less the cost of its two cuts, which is the potential's less what the bare slabs gain in DFT. Band edges are those of the unstrained bulk crystals in HSE06, plus any spin–orbit shift from r²SCAN in VASP, lined up by the atoms' potentials in each slab's middle, and followed to the interface along any field there.", "check_against_measurements": {"summary": "The barriers were compared with published measurements on 249 pairs, whatever face was measured and with a pair's two barriers related by its measured gap, and were 0.45 eV off for electrons and 0.53 for holes (root mean square), with the largest misses on wide gaps. Their differences between two substrates under one metal beat predicting none, though for electrons only narrowly without the gaps of over 5 eV, but those between two metals on one substrate didn't: they were 0.44 eV off against 0.38, though 70% of those measured at 0.2 eV or more had the right sign. The works were compared with those of 62 pairs, mostly from liquid drops on ceramics or glass and then raised by 28% (the median by which the solid metals' calculated surface energies exceed their liquids' measured surface tensions), and were 0.76 J/m² too high on average, most of all on nitrides, SiC and diamond, and their differences were worse than predicting none (1.04 against 0.54 J/m²). The dipole is unchecked. Where two metals' barriers were calculated to differ by 0.65 eV or more, the measured difference was typically a third of that, so a ranking of metals is the calculation's, and may not hold in real contacts. The 25 electron barriers that were calculated at 0.6 eV or less, with 1.5 eV or more for holes, were 0.5 eV too low on average. About a fifth of the library was added after this comparison: most of its magnets, ordered alloys and semimetals, every crystal of over 24 atoms, and those with Pr, Nd or a noble gas. Eleven electron barriers with those metals, seven of them Cr's, were then 0.77 eV off, or 0.43 without Cr on BN, which was 2.2 eV too low. Three more were stopped unfinished.", "properties": {"electron barrier": {"bar": "missed, with an error in a change of substrate of 0.63 eV, against a bar of 0.40 and 1.31 for predicting no change", "least_change_taken_as_resolved": "0.65 eV"}, "hole barrier": {"bar": "missed, with an error in a change of substrate of 0.80 eV, against a bar of 0.40 and 1.71 for predicting no change", "least_change_taken_as_resolved": "0.8 eV"}}, "failed": {"a barrier's change between two metals on one substrate": "an error of 0.44 eV, against a bar of 0.40 and 0.38 for predicting no change", "work of separation": "an error in a change of 1.04 J/m², against a bar of 0.45 and 0.54 for predicting no change"}}, "known_limit": "Against measurements of liquid metals on crystals with a gap, this method's works of separation did worse than predicting no change. They are those of ideal, clean faces, and can be many times the measured ones, above all on diamond, SiC and nitrides. Our DFT code often warns that a k-mesh, which is shifted off Γ, lacks the crystal's symmetry. For 107 bulk crystals with that warning, the HSE06 gaps were within 0.1 eV of VASP's. Its effect on the slabs is untested.", "warnings": ["This is the B form of Ta₂O₅, which is made under pressure, and not the form of usual films.", "Nothing tests how far the two crystals would react in time, or whether this interface could be grown. Other faces, endings or oxygen contents can give very different values."], "substrate": {"formula": "Ta2O5", "space_group": "C2/c", "lattice_lengths_A": [12.798, 4.838, 5.511], "face": "(110)", "cells_in_the_ending": 1, "outer_planes_before_relaxing": "TaO₂, O₂ at 1.0 Å, TaO at 1.4 Å, TaO at 2.2 Å", "on_the_relaxed_bare_face": "each element's outermost atom lies at a depth of 0.0 Å for O and 0.6 Å for Ta", "hse06_gap_eV": 4.69, "r2scan_rvv10_gap_without_spin_orbit_coupling_eV": 3.68, "spin_orbit_coupling_included": true, "bare_ionisation_energy_eV": 7.62, "bare_electron_affinity_eV": 2.94}, "film": {"formula": "PtTe", "space_group": "R-3m", "lattice_lengths_A": [3.96, 3.96, 20.328], "face": "(0001)", "cells_in_the_ending": 1, "outer_planes_before_relaxing": "Te, Pt at 1.2 Å, Pt at 2.7 Å", "on_the_relaxed_bare_face": "each element's outermost atom lies at a depth of 0.0 Å for Te and 1.2 Å for Pt", "note": "The lattice lengths are the unstrained crystal's, and the bare levels the strained film's.", "bare_work_function_eV": 4.78}, "fit": "8 cells of PtTe(0001) on 3 of Ta₂O₅(110), with [1-210] along [1-12], in 110.0 Å² and 232 atoms; the film is strained by +4.7% and −3.3% in the plane and −0.3% along its normal", "values": {"electron_barrier_eV": 2.56, "hole_barrier_eV": 2.13, "work_of_separation_J_per_m2": 0.51, "shortest_distance_across_A": 2.94, "interface_dipole_eV": -0.72}, "standard_errors": {}, "definitions": {"electron_barrier_eV": "The substrate's conduction edge less the Fermi level.", "hole_barrier_eV": "The Fermi level less the substrate's valence edge.", "work_of_separation_J_per_m2": "The energy to part the interface into two relaxed slabs, with the film still strained.", "shortest_distance_across_A": "The shortest distance between an atom of the substrate and one of the film.", "interface_dipole_eV": "How far joining raises the film's levels against the substrate's, from where a common vacuum level puts them."}, "search": ["the learned potential PET-MAD, with D3's dispersion, relaxed 32 placings, and has a work of separation of 0.53 J/m² for this one", "Ta₂O₅ ends, before relaxing and in one cell of its face, in TaO₂, O₂ at 1.0 Å, TaO at 1.4 Å, TaO at 2.2 Å", "PtTe ends, before relaxing and in one cell of its face, in Te, Pt at 1.2 Å, Pt at 2.7 Å"], "other_endings": [], "bonding": "shortest distance across 2.94 Å (Te–O, the film's atom first); contacts within 1.17 times their covalent radii and 0.7 Å of both atoms' shortest: Te–Ta 2.7 per nm² at 2.97–3.20 Å", "structure": {"cell_A": [[3.926, 6.655, 0.0], [-12.607, 6.655, 0.0], [0.0, 0.0, 44.8]], "symbols": "O Ta O O O Ta O O Ta O O O Ta O O Ta O O O Ta O O Ta O O O Ta O O Ta O O O Ta O O Ta O O O Ta O O Ta O O O Ta O O Ta O O O Ta O O Ta O O O Ta O O Ta O O O Ta O O Ta O O O Ta O O Ta O O O Ta O O Ta O O O Ta O O Ta O O O Ta O O Ta O O O Ta O O Ta O O O Ta O O Ta O O O Ta O O Ta O O O Ta O O Ta O O O Ta O O Ta O O O Ta O O Ta O O O Ta O O Ta O O O Ta O O Ta O O O Ta O O Ta O O O Ta O Te Pt Pt Te Te Pt Pt Te Te Pt Pt Te Te Pt Pt Te Te Pt Pt Te Te Pt Pt Te Te Pt Pt Te Te Pt Pt Te Te Pt Pt Te Te Pt Pt Te Te Pt Pt Te Te Pt Pt Te Te Pt Pt Te Te Pt Pt Te Te Pt Pt Te Te Pt Pt Te", "substrate_atoms": 168, "positions_from_the_learned_potential_A": [[-9.96, 6.51, 7.24], [-4.95, 8.28, 7.89], [-5.01, 10.1, 7.37], [-7.47, 10.58, 8.3], [-6.66, 8.06, 8.39], [-5.81, 11.66, 8.48], [-3.76, 8.42, 9.25], [-8.17, 5.63, 9.33], [-7.62, 9.35, 9.72], [-10.89, 5.96, 9.81], [-5.8, 10.18, 10.14], [-7.01, 3.86, 10.88], [-6.93, 6.01, 10.85], [-7.21, 7.84, 10.96], [-4.53, 8.22, 11.88], [-4.9, 10.09, 11.92], [-8.72, 5.55, 11.97], [-7.56, 12.44, 12.65], [-6.44, 10.07, 12.91], [-4.19, 6.85, 13.14], [-3.68, 10.27, 13.42], [-2.66, 7.56, 13.89], [-7.66, 10.97, 14.18], [-5.41, 7.76, 14.4], [-9.8, 5.38, 14.66], [-7.05, 5.64, 15.31], [-6.94, 7.75, 15.43], [-7.3, 9.63, 15.48], [-4.55, 9.96, 16.34], [-8.83, 5.18, 16.39], [-3.22, 7.29, 16.51], [-5.98, 7.55, 17.16], [-6.44, 11.83, 17.42], [-4.19, 8.61, 17.65], [-7.61, 5.37, 17.93], [-2.66, 9.32, 18.4], [-7.66, 12.73, 18.68], [-5.41, 9.52, 18.91], [-4.29, 7.14, 19.17], [-7.06, 7.39, 19.83], [-6.95, 9.51, 19.9], [-7.32, 11.38, 19.97], [-8.53, 5.08, 20.88], [-3.32, 6.89, 20.94], [-3.24, 9.07, 20.96], [-6.04, 9.39, 21.66], [-4.88, 6.95, 21.96], [-4.22, 10.22, 22.11], [-2.11, 7.24, 22.46], [-6.55, 4.48, 22.74], [-6.03, 7.87, 23.29], [-5.27, 11.48, 23.42], [-4.38, 8.98, 23.53], [-6.85, 9.33, 24.43], [-6.88, 11.22, 24.13], [-11.32, 6.42, 24.57], [1.06, 6.51, 7.24], [-10.46, 8.28, 7.89], [-10.52, 10.1, 7.37], [-0.37, 3.93, 8.3], [0.43, 1.41, 8.39], [1.29, 5.0, 8.48], [-9.27, 8.42, 9.25], [2.85, 5.63, 9.33], [-0.53, 2.69, 9.72], [0.14, 5.96, 9.81], [1.29, 3.52, 10.14], [-8.6, 10.51, 10.88], [-8.52, 12.66, 10.85], [-0.12, 1.19, 10.96], [-10.04, 8.22, 11.88], [-10.41, 10.09, 11.92], [2.3, 5.55, 11.97], [-0.46, 5.79, 12.65], [0.66, 3.41, 12.91], [-9.7, 6.85, 13.14], [-9.19, 10.27, 13.42], [-8.17, 7.56, 13.89], [-0.57, 4.32, 14.18], [-10.92, 7.76, 14.4], [1.22, 5.38, 14.66], [-8.63, 12.29, 15.31], [0.15, 1.09, 15.43], [-0.21, 2.97, 15.48], [-10.06, 9.96, 16.34], [2.19, 5.18, 16.39], [-8.73, 7.29, 16.51], [-11.49, 7.55, 17.16], [0.66, 5.17, 17.42], [-9.7, 8.61, 17.65], [-9.19, 12.02, 17.93], [-8.17, 9.32, 18.4], [-0.57, 6.08, 18.68], [1.68, 2.86, 18.91], [-9.8, 7.14, 19.17], [0.03, 0.73, 19.84], [0.15, 2.85, 19.91], [-0.22, 4.72, 19.96], [2.47, 5.06, 20.93], [-8.82, 6.91, 20.95], [-8.76, 9.09, 20.99], [1.05, 2.72, 21.68], [-10.4, 6.95, 21.96], [-9.75, 10.22, 22.18], [-7.61, 7.25, 22.47], [-8.15, 11.12, 22.8], [-11.55, 7.86, 23.28], [1.74, 4.77, 23.51], [-9.91, 8.96, 23.57], [0.22, 2.63, 24.45], [0.09, 4.52, 24.16], [-0.34, 6.43, 24.56], [-4.45, 6.51, 7.24], [0.56, 8.28, 7.89], [-3.42, 3.45, 7.37], [-5.88, 3.93, 8.3], [-1.15, 8.06, 8.39], [-4.22, 5.0, 8.48], [-2.17, 1.76, 9.25], [-2.66, 5.63, 9.33], [-2.11, 9.35, 9.72], [-5.38, 5.96, 9.81], [-4.22, 3.52, 10.14], [-1.5, 3.86, 10.88], [-1.42, 6.01, 10.85], [-1.7, 7.84, 10.96], [-2.95, 1.56, 11.88], [-3.31, 3.44, 11.92], [-3.21, 5.55, 11.97], [-5.98, 5.79, 12.65], [-4.85, 3.41, 12.91], [1.32, 6.85, 13.14], [-2.1, 3.61, 13.42], [-1.07, 0.91, 13.89], [-6.08, 4.32, 14.18], [0.1, 7.76, 14.4], [-4.29, 5.38, 14.66], [-1.53, 5.64, 15.31], [-1.43, 7.75, 15.43], [-1.79, 9.63, 15.48], [-2.96, 3.3, 16.34], [-3.32, 5.18, 16.39], [2.29, 7.29, 16.51], [-0.46, 7.55, 17.16], [-4.85, 5.17, 17.42], [-2.6, 1.96, 17.65], [-2.1, 5.37, 17.93], [-1.07, 2.66, 18.4], [-6.08, 6.08, 18.68], [-3.83, 2.86, 18.91], [1.22, 7.14, 19.17], [-1.55, 7.38, 19.84], [-5.37, 2.85, 19.9], [-5.73, 4.72, 19.96], [-3.04, 5.06, 20.91], [2.19, 6.9, 20.95], [-1.66, 2.42, 20.97], [-4.46, 2.73, 21.67], [0.62, 6.95, 21.95], [-2.67, 3.54, 22.14], [-0.53, 0.58, 22.47], [-1.04, 4.45, 22.74], [-0.54, 7.85, 23.29], [-3.68, 4.78, 23.51], [-2.81, 2.29, 23.54], [-1.36, 9.31, 24.4], [-5.35, 4.55, 24.11], [-5.8, 6.45, 24.56], [-7.47, 5.15, 37.56], [-5.61, 10.78, 36.35], [-9.63, 6.41, 34.87], [-7.77, 12.04, 33.64], [-5.66, 10.92, 30.93], [-9.69, 6.57, 29.7], [-7.66, 5.53, 28.21], [-5.83, 11.13, 27.03], [-1.37, 8.48, 37.56], [-3.44, 7.45, 36.35], [-3.54, 9.73, 34.87], [-5.6, 8.71, 33.64], [-3.5, 7.56, 30.88], [-3.63, 9.86, 29.67], [-1.55, 8.81, 28.21], [-3.59, 7.81, 26.93], [-5.51, 8.48, 37.56], [-7.58, 7.45, 36.35], [-7.67, 9.73, 34.87], [-9.74, 8.71, 33.64], [-7.59, 7.57, 30.91], [-7.71, 9.87, 29.7], [-5.66, 8.8, 28.17], [-7.74, 7.79, 26.98], [-3.34, 5.15, 37.56], [-5.4, 4.12, 36.35], [-5.5, 6.41, 34.87], [-7.57, 5.38, 33.64], [-5.49, 4.26, 30.91], [-5.56, 6.54, 29.63], [-3.46, 5.53, 28.15], [-5.58, 4.46, 27.06], [-1.17, 1.82, 37.56], [0.69, 7.45, 36.35], [-3.33, 3.08, 34.87], [-1.47, 8.71, 33.64], [0.61, 7.59, 30.92], [-3.43, 3.24, 29.68], [-1.31, 2.22, 28.27], [0.58, 7.85, 27.04], [-7.68, 11.8, 37.56], [-9.75, 10.78, 36.35], [2.77, 6.41, 34.87], [0.7, 5.38, 33.64], [-9.77, 10.93, 30.93], [2.69, 6.59, 29.72], [-7.85, 12.19, 28.28], [-9.86, 11.14, 26.98], [0.8, 5.15, 37.56], [-1.27, 4.12, 36.35], [-1.37, 6.41, 34.87], [-3.43, 5.38, 33.64], [-1.33, 4.25, 30.9], [-1.43, 6.55, 29.65], [0.69, 5.53, 28.21], [-1.34, 4.46, 26.97], [-9.64, 8.48, 37.56], [-11.71, 7.45, 36.35], [0.8, 3.08, 34.87], [-1.26, 2.05, 33.64], [-11.75, 7.6, 30.94], [0.78, 3.25, 29.7], [-9.75, 8.86, 28.23], [-11.86, 7.83, 27.12]], "relaxed_positions_A": [[-9.96, 6.51, 7.24], [-4.95, 8.28, 7.89], [-5.01, 10.1, 7.37], [-7.47, 10.58, 8.3], [-6.66, 8.06, 8.39], [-5.81, 11.66, 8.48], [-3.76, 8.42, 9.25], [-8.17, 5.63, 9.33], [-7.62, 9.35, 9.72], [-10.89, 5.96, 9.81], [-5.8, 10.18, 10.14], [-7.01, 3.86, 10.88], [-6.93, 6.01, 10.85], [-7.21, 7.84, 10.96], [-4.53, 8.22, 11.88], [-4.9, 10.09, 11.92], [-8.72, 5.55, 11.97], [-7.56, 12.44, 12.65], [-6.44, 10.07, 12.91], [-4.19, 6.85, 13.14], [-3.68, 10.27, 13.42], [-2.66, 7.56, 13.89], [-7.66, 10.97, 14.18], [-5.41, 7.76, 14.4], [-9.8, 5.38, 14.66], [-7.05, 5.64, 15.31], [-6.94, 7.75, 15.43], [-7.3, 9.63, 15.48], [-4.55, 9.96, 16.34], [-8.83, 5.18, 16.39], [-3.22, 7.29, 16.51], [-5.98, 7.55, 17.16], [-6.44, 11.83, 17.42], [-4.19, 8.61, 17.65], [-7.61, 5.37, 17.93], [-2.66, 9.32, 18.4], [-7.66, 12.73, 18.68], [-5.41, 9.52, 18.91], [-4.29, 7.14, 19.17], [-7.05, 7.4, 19.84], [-6.95, 9.51, 19.91], [-7.32, 11.38, 19.98], [-8.54, 5.08, 20.88], [-3.31, 6.9, 20.93], [-3.24, 9.08, 20.96], [-6.04, 9.4, 21.67], [-4.87, 6.97, 21.97], [-4.22, 10.23, 22.12], [-2.1, 7.25, 22.46], [-6.54, 4.48, 22.73], [-6.02, 7.89, 23.29], [-5.25, 11.49, 23.45], [-4.37, 8.99, 23.55], [-6.84, 9.35, 24.45], [-6.88, 11.24, 24.11], [-11.31, 6.44, 24.58], [1.06, 6.51, 7.24], [-10.46, 8.28, 7.89], [-10.52, 10.1, 7.37], [-0.37, 3.93, 8.3], [0.43, 1.41, 8.39], [1.29, 5.0, 8.48], [-9.27, 8.42, 9.25], [2.85, 5.63, 9.33], [-0.53, 2.69, 9.72], [0.14, 5.96, 9.81], [1.29, 3.52, 10.14], [-8.6, 10.51, 10.88], [-8.52, 12.66, 10.85], [-0.12, 1.19, 10.96], [-10.04, 8.22, 11.88], [-10.41, 10.09, 11.92], [2.3, 5.55, 11.97], [-0.46, 5.79, 12.65], [0.66, 3.41, 12.91], [-9.7, 6.85, 13.14], [-9.19, 10.27, 13.42], [-8.17, 7.56, 13.89], [-0.57, 4.32, 14.18], [-10.92, 7.76, 14.4], [1.22, 5.38, 14.66], [-8.63, 12.29, 15.31], [0.15, 1.09, 15.43], [-0.21, 2.97, 15.48], [-10.06, 9.96, 16.34], [2.19, 5.18, 16.39], [-8.73, 7.29, 16.51], [-11.49, 7.55, 17.16], [0.66, 5.17, 17.42], [-9.7, 8.61, 17.65], [-9.19, 12.02, 17.93], [-8.17, 9.32, 18.4], [-0.57, 6.08, 18.68], [1.68, 2.86, 18.91], [-9.8, 7.14, 19.17], [0.04, 0.74, 19.84], [0.15, 2.85, 19.91], [-0.22, 4.72, 19.97], [2.47, 5.07, 20.91], [-8.82, 6.92, 20.94], [-8.76, 9.09, 20.98], [1.05, 2.72, 21.68], [-10.38, 6.96, 21.98], [-9.74, 10.24, 22.17], [-7.6, 7.27, 22.46], [-8.14, 11.14, 22.77], [-11.54, 7.88, 23.28], [1.77, 4.79, 23.49], [-9.9, 8.98, 23.57], [0.25, 2.66, 24.48], [0.1, 4.55, 24.12], [-0.33, 6.43, 24.57], [-4.45, 6.51, 7.24], [0.56, 8.28, 7.89], [-3.42, 3.45, 7.37], [-5.88, 3.93, 8.3], [-1.15, 8.06, 8.39], [-4.22, 5.0, 8.48], [-2.17, 1.76, 9.25], [-2.66, 5.63, 9.33], [-2.11, 9.35, 9.72], [-5.38, 5.96, 9.81], [-4.22, 3.52, 10.14], [-1.5, 3.86, 10.88], [-1.42, 6.01, 10.85], [-1.7, 7.84, 10.96], [-2.95, 1.56, 11.88], [-3.31, 3.44, 11.92], [-3.21, 5.55, 11.97], [-5.98, 5.79, 12.65], [-4.85, 3.41, 12.91], [1.32, 6.85, 13.14], [-2.1, 3.61, 13.42], [-1.07, 0.91, 13.89], [-6.08, 4.32, 14.18], [0.1, 7.76, 14.4], [-4.29, 5.38, 14.66], [-1.53, 5.64, 15.31], [-1.43, 7.75, 15.43], [-1.79, 9.63, 15.48], [-2.96, 3.3, 16.34], [-3.32, 5.18, 16.39], [2.29, 7.29, 16.51], [-0.46, 7.55, 17.16], [-4.85, 5.17, 17.42], [-2.6, 1.96, 17.65], [-2.1, 5.37, 17.93], [-1.07, 2.66, 18.4], [-6.08, 6.08, 18.68], [-3.83, 2.86, 18.91], [1.22, 7.14, 19.17], [-1.55, 7.39, 19.83], [-5.37, 2.85, 19.9], [-5.73, 4.73, 19.97], [-3.04, 5.06, 20.9], [2.19, 6.91, 20.94], [-1.66, 2.42, 20.96], [-4.46, 2.73, 21.67], [0.63, 6.97, 21.96], [-2.66, 3.55, 22.14], [-0.51, 0.6, 22.46], [-1.03, 4.45, 22.71], [-0.54, 7.87, 23.29], [-3.67, 4.79, 23.52], [-2.8, 2.31, 23.56], [-1.34, 9.32, 24.42], [-5.34, 4.57, 24.11], [-5.8, 6.46, 24.57], [-7.52, 5.13, 37.6], [-5.67, 10.76, 36.39], [-9.69, 6.39, 34.92], [-7.83, 12.02, 33.68], [-5.66, 10.9, 30.9], [-9.68, 6.56, 29.69], [-7.65, 5.5, 28.2], [-5.81, 11.11, 27.02], [-1.43, 8.46, 37.6], [-3.5, 7.43, 36.39], [-3.59, 9.71, 34.92], [-5.66, 8.69, 33.68], [-3.47, 7.53, 30.86], [-3.62, 9.84, 29.67], [-1.55, 8.78, 28.21], [-3.58, 7.79, 26.92], [-5.56, 8.46, 37.6], [-7.63, 7.43, 36.39], [-7.72, 9.71, 34.92], [-9.79, 8.69, 33.68], [-7.59, 7.54, 30.88], [-7.7, 9.84, 29.68], [-5.65, 8.78, 28.15], [-7.73, 7.76, 26.95], [-3.39, 5.13, 37.6], [-5.46, 4.1, 36.39], [-5.55, 6.39, 34.92], [-7.62, 5.36, 33.68], [-5.47, 4.23, 30.89], [-5.54, 6.52, 29.63], [-3.45, 5.49, 28.15], [-5.57, 4.44, 27.07], [-1.22, 1.8, 37.6], [0.64, 7.43, 36.39], [-3.38, 3.06, 34.92], [-1.52, 8.69, 33.68], [0.64, 7.56, 30.92], [-3.41, 3.21, 29.68], [-1.32, 2.18, 28.26], [0.56, 7.82, 27.05], [-7.73, 11.78, 37.6], [-9.8, 10.76, 36.39], [2.71, 6.39, 34.92], [0.65, 5.36, 33.68], [-9.77, 10.89, 30.91], [2.71, 6.55, 29.71], [-7.84, 12.14, 28.27], [-9.85, 11.11, 26.95], [0.74, 5.13, 37.6], [-1.32, 4.1, 36.39], [-1.42, 6.39, 34.92], [-3.49, 5.36, 33.68], [-1.31, 4.22, 30.88], [-1.4, 6.51, 29.65], [0.69, 5.48, 28.18], [-1.37, 4.43, 26.96], [-9.69, 8.46, 37.6], [-11.76, 7.43, 36.39], [0.75, 3.06, 34.92], [-1.32, 2.03, 33.68], [-11.74, 7.56, 30.94], [0.79, 3.2, 29.68], [-9.74, 8.82, 28.19], [-11.86, 7.8, 27.13]], "largest_force_eV_per_A": 0.066}, "run_times": ["structure search with the learned potential PET-MAD and D3 (232 atoms): 340 s on 16 vCPUs (Intel Xeon).", "r²SCAN+rVV10 potentials and edges of a bulk crystal in our DFT code (14 atoms): 9 s on 16 vCPUs (Intel Xeon).", "HSE06 band edges of a bulk crystal in our DFT code (14 atoms): 10 s on 16 vCPUs (AMD EPYC).", "r²SCAN+rVV10 relaxation of a slab in our DFT code, 3 runs (64 to 232 atoms): 100 to 3,286 s each on 16 vCPUs (Intel Xeon).", "r²SCAN+rVV10 single point of a slab in our DFT code, 3 runs (64 to 232 atoms): 71 to 659 s each on 16 vCPUs (Intel Xeon)."]}